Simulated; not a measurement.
{"film": "amorphous In–Sn–Zn oxide (In:Sn:Zn = 1:1:1)", "defect": "an oxygen vacancy", "series": "Oxygen vacancies in amorphous In–Sn–Zn oxide (In:Sn:Zn = 1:1:1), from site to site", "method": "Plane-wave PAW DFT in our DFT code, at the one k-point (¼, ¼, ¼) and at the film's own fixed lattice. r²SCAN found the structures, with the middle of a smooth cutoff at 330 eV in the searches and then at 540 eV. HSE06, DD-PBE0 and HISS are single points at those structures, at 510 eV. DD-PBE0 has 1/ε∞ = 0.256 of exact exchange, by the film's calculated ε∞, and HISS is a double range-separated hybrid. An even number of electrons was relaxed without spin, and then tested for a lower magnetic state in r²SCAN, but in the hybrids only at saddles with a narrow gap. \"HSE06, relaxed\" is no single point, but has each structure converged again in HSE06. At each charge DFT relaxed starting structures about the site, and for a full shell that stayed there a learned potential proposed more. The lowest form at the site was taken, which needn't be the lowest in the cell. Where hops were searched, it then settled, step by step, into any lower minimum that it reaches with its electrons kept, either over less than 0.2 eV or, if that minimum is no hop away, by a way no higher than its lowest hop. Values are for the settled form unless they say otherwise. A vacancy lies at that O site of the perfect film which is left over when all O are matched to those by the least movement, so it can move while trapped electrons stay on some of the same metals. An ionised one often settles at another site, and its main level then includes that move. Annealing, which wasn't done, would let an ionised one find lower sites and the glass close up further about it, and so raise its levels. Where no other start held two electrons, some moved metals or an O by 1 to 3 Å to make room for them, and how fast such a form arises is unknown. A hop moves an O or H by over 1.5 Å to another site, or changes what an H is bonded to. It keeps any trapped electrons at every minimum and saddle on its way, and in r²SCAN has a barrier back of at least 0.15 eV. Its barrier is r²SCAN's highest saddle over the start, with no zero-point energy or correction for images. Where it has several, those within 0.1 eV of that one were tested too, and some lower ones, as where its prefactor is large. Its rate adds the waiting time over any of them that lengthens the wait by a quarter or more in some method. An untested one may still be the slowest. A rate is along that one way, and counts no time in any minimum but the start. A hop's end may fall further. A single hop may be undone, so these aren't the activation energies of diffusion. Climbing-image nudged elastic bands (NEBs) ran towards the likeliest neighbouring minima. A saddle was sought at each hump, and any that converged was relaxed down both sides, until saddles, or NEBs with no hump, joined the two ends, or a few rounds had run. The lowest hops found are given, with each sort of end in turn. Rates are from harmonic transition-state theory with quantum modes and no thermal expansion, times Skodje and Truhlar's tunnelling factor for a parabolic barrier. A prefactor is one saddle's rate divided by exp(−barrier/kT), so it includes the zero-point energy, which the barrier leaves out. Every method's rate has r²SCAN's prefactor, in which any other mode within 15 cm⁻¹ of zero counts as 15. The modes are the whole cell's, at the lower cutoff. Structures and charges are r²SCAN's. A metal counts as bonded to O and to H within 2.65 and 2.45 Å for In, 2.6 and 2.35 Å for Sn and 2.5 and 2.25 Å for Zn. A bond to O is broken or made if it passes that by 0.15 Å on both sides. Coordinates are in Å from the O, the vacant site, the H or the middle of two H.", "film's_making": "The film is modelled by 6 cubic and periodic cells of 150 atoms, with no surface and no hydrogen of their own. They're fully oxidised (In at +3, Sn at +4, Zn at +2), so no cation dopes them, and they have no carriers. A learned potential cooled each from a melt, at 30 K/ps from 1,900 to 700 K, at no pressure. Its cations began mixed at random, and cells so small can't show whether they would separate. 1 more of this film's cells was dropped for beginning to crystallise. r²SCAN relaxed the cells to zero pressure, though a cube keeps a shear stress, mostly of 1 to 2 GPa, and aged them: it put a vacancy (neutral, and +2) or a proton at each O, or a hydride beside each metal atom, relaxed, undid that and relaxed again, and kept forms that were over 0.04 eV lower with no O–O or metal–metal bond. A wider search can still find lower ones. A sputtered or ALD film isn't made so, and its structure may differ.", "known_errors": "A random sample of defects was repeated, across some tens of amorphous oxides of In or Sn with various other cations. At the same structures, 55 r²SCAN barriers differed in VASP by 0.04 eV (root mean square; 5% of their mean). Against the RPA at the same structures, 227 barriers differed by 14% of their mean in r²SCAN, 8% in HSE06, 7% in DD-PBE0 and 18% in HISS (root mean squares). On average r²SCAN's were 7% lower, and HISS's 7% higher. The following tests are of the same methods in amorphous In–Ga–Zn oxides, and not in this film. At 34 sites r²SCAN's search was repeated with twice the effort and another seed. Of their 50 lowest barriers, 37 stayed within 0.05 eV. The rest moved by a median of 24%, and three several-fold, mostly as the defect began in another form. At the full cutoff and with opposite finite differences, 12 hops' r²SCAN prefactors moved by 0.08 of a decade (root mean square; 20%), but the harmonic approximation itself wasn't tested. Converged again in cells eight times as large, in r²SCAN at the lower cutoff, 61 barriers moved by 0.10 eV (root mean square; 12% of their mean), and most where the defect rearranges the film widely. Nine more had saddles whose filled level lay over r²SCAN's conduction edge or within 0.3 eV of it, and at least four of those ionised. Even with their electrons kept at the defect, the nine fell by 25% on average (17% in HSE06 at those structures), and two by over 75%. ", "lab_check": "Nothing that this method gives for defects in this film has been checked against measurements. Against six measured amorphous oxides with Sn or Mg, HSE06's gaps were on average 31% too narrow, and HISS's and DD-PBE0's 12 and 15% off (root mean squares). What follows is of the same method in oxides of In, Ga and Zn alone. We found no measured barrier or rate that is known to be this defect's, so these values are unchecked. Models of films' anneals and transistors' drift that were built on like calculations have missed their tests against measurements.", "cell": {"atoms": "In20 Sn20 Zn20 O90", "side_Å": 12.39, "film's_density_g/cm³": 6.49}, "site": "cell 6, site 109 (In2Sn), an O that was chosen at random, apart from its cell's others", "charges": [{"charge": "+2", "start": {"vacant_O_site_in_the_perfect_film": {"its_metals_(and_how_many_O_each_has)": "Sn at 1.98 Å (6 O), In at 2.02 Å (6 O), In at 2.14 Å (6 O)", "Bader_charge_e": -1.29, "electron's_potential_energy_over_the_mean_at_O_eV": 0.09}}, "search": "13 relaxations at neighbouring places, 37 NEBs and 40 saddles", "hops": [{"hop": "the vacancy moves", "saddles_on_the_way": 1, "at_the_highest": "a rearrangement on the way", "film's_change": {"furthest_move": "O by 2.26 Å", "move_over_0.5_Å": "6 O and 4 Zn", "bonds_broken": "2 In–O, 1 Sn–O and 5 Zn–O", "bonds_made": "1 In–O, 2 Sn–O and 3 Zn–O"}, "saddle": {"its_unstable_mode_moves_most": "O", "moving_O's_metals": "Sn at 2.08 Å (6 O), In at 2.08 Å (5 O), Sn at 2.24 Å (6 O)", "atoms_within_3.5_Å_of_the_moving_O_xyz": "O 0.00 0.00 0.00; Sn 1.98 0.39 0.50; In -1.30 -1.52 0.60; Sn -0.11 0.82 -2.08; O 1.77 1.13 -1.48; Zn -1.19 1.07 2.20; O -2.78 0.03 -0.13; O -1.24 2.25 -1.21; O 0.12 -2.50 1.74; O 2.67 -1.53 0.38; O 1.77 2.41 0.95; O 0.70 -0.84 -2.99; O 2.04 0.44 2.57; O -1.41 -3.09 -0.80", "imaginary_wavenumber_cm⁻¹": 63}, "end": {"metals_about_the_emptied_site": "InSnZn"}, "end_over_the_start_eV": {"r²SCAN": -0.53, "HSE06": -0.39, "DD-PBE0": -0.39, "HISS": -0.35, "HSE06, relaxed": -0.42}, "barrier_eV": {"r²SCAN": 0.22, "HSE06": 0.23, "DD-PBE0": 0.23, "HISS": 0.24, "HSE06, relaxed": 0.23}, "barrier's_range_across_methods": {"eV": 0.02, "percent_of_their_mean": 9}, "zero-point_change_eV": -0.01, "rates": {"100 °C": {"prefactor_THz": 2.7, "log10_of_the_rate_per_second": {"r²SCAN": 9.5, "HSE06": 9.3, "DD-PBE0": 9.3, "HISS": 9.2, "HSE06, relaxed": 9.3}, "range_in_decades": 0.3}, "250 °C": {"prefactor_THz": 2.7, "log10_of_the_rate_per_second": {"r²SCAN": 10.3, "HSE06": 10.2, "DD-PBE0": 10.2, "HISS": 10.1, "HSE06, relaxed": 10.2}, "range_in_decades": 0.2}, "400 °C": {"prefactor_THz": 2.7, "log10_of_the_rate_per_second": {"r²SCAN": 10.8, "HSE06": 10.7, "DD-PBE0": 10.7, "HISS": 10.6, "HSE06, relaxed": 10.7}, "range_in_decades": 0.2}}}, {"hop": "the vacancy moves", "saddles_on_the_way": 1, "film's_change": {"furthest_move": "O by 1.88 Å", "move_over_0.5_Å": "1 O and 1 Zn", "bonds_broken": "1 Zn–O", "bonds_made": "1 In–O and 1 Zn–O"}, "saddle": {"its_unstable_mode_moves_most": "O", "moving_O's_metals": "Sn at 1.94 Å (5 O), In at 1.98 Å (6 O)", "atoms_within_3.5_Å_of_the_moving_O_xyz": "O 0.00 0.00 0.00; Sn -0.63 1.82 0.14; In -0.58 -1.88 -0.21; O 1.21 2.12 0.90; O 1.63 -2.29 -0.46; O -2.30 1.51 -1.08; O -0.50 1.05 2.86; O -2.51 -1.69 -1.09; Zn 2.80 -1.09 -1.16; In -1.74 -0.59 2.76; O -1.96 -2.26 1.46; O -0.03 -2.28 -2.53; Sn 1.52 1.29 2.86; O -0.23 3.15 -1.48", "imaginary_wavenumber_cm⁻¹": 96}, "end": {"metals_about_the_emptied_site": "Sn2Zn"}, "end_over_the_start_eV": {"r²SCAN": -0.31, "HSE06": -0.45, "DD-PBE0": -0.46, "HISS": -0.73, "HSE06, relaxed": -0.43}, "barrier_eV": {"r²SCAN": 0.29, "HSE06": 0.23, "DD-PBE0": 0.22, "HISS": 0.12, "HSE06, relaxed": 0.24}, "barrier's_range_across_methods": {"eV": 0.17, "percent_of_their_mean": 78}, "zero-point_change_eV": 0.03, "rates": {"100 °C": {"prefactor_THz": 1.3, "log10_of_the_rate_per_second": {"r²SCAN": 8.2, "HSE06": 9.0, "DD-PBE0": 9.1, "HISS": 10.5, "HSE06, relaxed": 8.9}, "range_in_decades": 2.3}, "250 °C": {"prefactor_THz": 1.6, "log10_of_the_rate_per_second": {"r²SCAN": 9.4, "HSE06": 10.0, "DD-PBE0": 10.1, "HISS": 11.1, "HSE06, relaxed": 9.9}, "range_in_decades": 1.7}, "400 °C": {"prefactor_THz": 1.8, "log10_of_the_rate_per_second": {"r²SCAN": 10.1, "HSE06": 10.5, "DD-PBE0": 10.6, "HISS": 11.4, "HSE06, relaxed": 10.5}, "range_in_decades": 1.3}}}, {"hop": "the vacancy moves", "saddles_on_the_way": 2, "film's_change": {"furthest_move": "O by 1.85 Å", "move_over_0.5_Å": "4 O, 1 Sn and 1 Zn", "bonds_broken": "1 In–O, 1 Sn–O and 3 Zn–O", "bonds_made": "2 In–O, 2 Sn–O and 2 Zn–O"}, "saddle": {"its_unstable_mode_moves_most": "O", "moving_O's_metals": "Zn at 1.89 Å (5 O), Sn at 1.91 Å (5 O)", "atoms_within_3.5_Å_of_the_moving_O_xyz": "O 0.00 0.00 0.00; Zn -1.67 -0.29 0.85; Sn 1.48 0.96 0.75; O -0.38 -2.76 -0.21; O 2.57 -0.92 -0.67; O 0.43 2.19 1.94; O 1.78 2.39 -0.72; In 1.57 -2.64 0.50; O -3.03 -0.80 -0.63; O -2.55 1.59 1.25; Sn -0.13 2.85 -1.63; O -1.16 0.01 3.08", "imaginary_wavenumber_cm⁻¹": 118}, "end": {"metals_about_the_emptied_site": "Sn2Zn"}, "end_over_the_start_eV": {"r²SCAN": -0.24, "HSE06": -0.23, "DD-PBE0": -0.24, "HISS": -0.33, "HSE06, relaxed": -0.2}, "barrier_eV": {"r²SCAN": 0.44, "HSE06": 0.48, "DD-PBE0": 0.48, "HISS": 0.52, "HSE06, relaxed": 0.49}, "barrier's_range_across_methods": {"eV": 0.09, "percent_of_their_mean": 18}, "zero-point_change_eV": -0.02, "rates": {"100 °C": {"prefactor_THz": 8.4, "log10_of_the_rate_per_second": {"r²SCAN": 7.0, "HSE06": 6.5, "DD-PBE0": 6.4, "HISS": 5.8, "HSE06, relaxed": 6.3}, "range_in_decades": 1.2}, "250 °C": {"prefactor_THz": 8.2, "log10_of_the_rate_per_second": {"r²SCAN": 8.7, "HSE06": 8.3, "DD-PBE0": 8.3, "HISS": 7.9, "HSE06, relaxed": 8.2}, "range_in_decades": 0.8}, "400 °C": {"prefactor_THz": 8.1, "log10_of_the_rate_per_second": {"r²SCAN": 9.6, "HSE06": 9.3, "DD-PBE0": 9.3, "HISS": 9.0, "HSE06, relaxed": 9.2}, "range_in_decades": 0.7}}}]}, {"charge": "0", "start": {"vacant_O_site_in_the_perfect_film": {"its_metals_(and_how_many_O_each_has)": "Sn at 1.98 Å (6 O), In at 2.02 Å (6 O), In at 2.14 Å (6 O)", "Bader_charge_e": -1.29, "electron's_potential_energy_over_the_mean_at_O_eV": 0.09}, "trapped_electrons": {"of_the_highest_filled_level": "In with 5 O has 17% (and gains 0.51 e), Sn with 5 O has 16% (and gains 0.65 e)", "closest_of_those_metals": "In–Sn at 3.01 Å, against 3.51 in the perfect film"}}, "search": "14 relaxations at neighbouring places, 12 NEBs and 14 saddles", "ionising": "It can give electrons to the conduction band. In r²SCAN the lowest such way found has its top 1.06 eV over the start. That is only an upper bound, and has no rate, since the band lies well over its true edge at this k-point. That way is lower than any hop that was found at this charge, so in r²SCAN it would probably ionise first.", "hops": [{"hop": "the vacancy moves", "saddles_on_the_way": 1, "film's_change": {"furthest_move": "O by 2.34 Å", "move_over_0.5_Å": "2 O", "bonds_broken": "1 In–O and 1 Sn–O", "bonds_made": "2 In–O"}, "saddle": {"its_unstable_mode_moves_most": "O", "moving_O's_metals": "Zn at 1.91 Å (5 O), Sn at 1.94 Å (5 O)", "atoms_within_3.5_Å_of_the_moving_O_xyz": "O 0.00 0.00 0.00; Zn -1.74 -0.21 0.76; Sn 1.54 0.94 0.70; O -0.45 -2.67 -0.32; O 2.51 -0.79 -0.74; Sn -0.38 2.39 -1.33; O 0.42 2.23 1.81; In 1.49 -2.53 0.42; O 1.99 2.33 -0.69; O -1.20 0.08 2.97; O -3.10 -0.66 -0.74; O -2.56 1.68 1.15", "imaginary_wavenumber_cm⁻¹": 254}, "end": {"trapped_electrons": {"of_the_highest_filled_level": "Sn with 4 O has 28% (and gains 0.99 e)"}, "metals_about_the_emptied_site": "Sn2Zn"}, "end_over_the_start_eV": {"r²SCAN": 0.4, "HSE06": 0.4, "DD-PBE0": 0.4, "HISS": 0.35, "HSE06, relaxed": 0.4}, "barrier_eV": {"r²SCAN": 1.64, "HSE06": 1.81, "DD-PBE0": 1.87, "HISS": 2.18, "HSE06, relaxed": 1.79}, "barrier's_range_across_methods": {"eV": 0.54, "percent_of_their_mean": 29}, "zero-point_change_eV": -0.05, "rates": {"100 °C": {"prefactor_THz": 180.0, "log10_of_the_rate_per_second": {"DD-PBE0": -11.0, "HISS": -15.2}, "range_in_decades": 4.2}, "250 °C": {"prefactor_THz": 160.0, "log10_of_the_rate_per_second": {"DD-PBE0": -3.8, "HISS": -6.8}, "range_in_decades": 3.0}, "400 °C": {"prefactor_THz": 150.0, "log10_of_the_rate_per_second": {"DD-PBE0": 0.2, "HISS": -2.1}, "range_in_decades": 2.3}}, "notes": ["At the saddle, in r²SCAN, HSE06 and relaxed HSE06, the highest filled level lies over the conduction edge or within 0.3 eV of it, so in a larger cell the band may take its electrons."]}], "notes": ["The search went on past any minimum in which its electrons stayed on the same two metals, or in the same lone pair of a Sn, Sb or Ge, and counted that as its own site."]}], "note_on_the_runs": "A run of rough relaxations has up to four, with the time of all and the steps of the longest.", "run_times": ["rough r²SCAN relaxations of a search, in our DFT code, 8 runs (149 atoms): 215 to 594 s each on 4 vCPUs (AMD EPYC, Intel Xeon).", "rough r²SCAN bands, with their saddles and descents, in our DFT code, 49 runs (149 atoms): 297 to 5,708 s each on 4 vCPUs (AMD EPYC, Intel Xeon).", "r²SCAN saddle search and single point, in our DFT code, 5 runs (149 atoms): 149 to 801 s each on 8 vCPUs (AMD EPYC, Intel Xeon).", "single points in HSE06, DD-PBE0, HISS, with the search for lower states, in our DFT code, 8 runs (149 atoms): 35 to 115 s each on one H100.", "HSE06 saddle search and single point, in our DFT code, 4 runs (149 atoms): 26 to 46 s each on one H100.", "r²SCAN relaxation and single point, in our DFT code, 4 runs (149 atoms): 148 to 163 s each on 8 vCPUs (AMD EPYC).", "HSE06 relaxation and single point, in our DFT code, 4 runs (149 atoms): 20 to 29 s each on one H100.", "the whole cell's rough r²SCAN force constants, by finite differences, in our DFT code, 6 runs (149 atoms): 135 to 178 s each on one H100."]}